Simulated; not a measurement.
{"formula": "LiAtO3", "space_group": "P6_3", "property": "effective masses", "method": {"name": "r²SCAN without spin–orbit coupling or phonons, as the bare bands' conductivity masses, averaged over each edge's carriers at 300 K", "program": "The DFT code and BoltzTraP2 26.3.1"}, "notes": ["A carrier's mass is the harmonic mean over directions.", "The distance to the next band is the least at one k-point, among the states within 0.1 eV of the edge.", "Spin–orbit coupling on its heavy atoms can change the masses markedly.", "The remaining notes are on the crystal's structure and ground state.", "Nearly all the compounds of At from which the hull is built are copies of like elements' compounds, so a missing competing phase is likelier than usual.", "Spin–orbit coupling, left out unless a result names it, is strong in At. In our r²SCAN tests it raised four astatides' formation energies by 0.2 eV per At atom, lowered KAtF₄'s by as much, and narrowed the astatides' gaps by up to 0.9 eV.", "The gap in r²SCAN is typically 20 to 30% too narrow, by our tests.", "With spin–orbit coupling a gap in r²SCAN is usually too narrow, so it needn't be nearer the real one than the gap without."], "caution": "Some of these results are doubtful; see the notes after them.", "values": {"electron_mass_mₑ": 0.61, "electron_masses_by_direction_mₑ": {"in the ab plane": 0.58, "along c": 0.66}, "electron_density_of_states_mass_mₑ": 0.93, "effective_density_of_conduction_states_at_300_K_per_cm3": 2.2e+19, "conduction_bottom_at": "K", "distance_to_the_next_conduction_band_eV": 0.71, "hole_mass_mₑ": 3.7, "hole_masses_by_direction_mₑ": {"in the ab plane": 3.3, "along c": 5.1}, "hole_density_of_states_mass_mₑ": 5.8, "effective_density_of_valence_states_at_300_K_per_cm3": 3.5e+20, "valence_top_at": "Γ", "distance_to_the_next_valence_band_eV": 0.27}, "structure": {"cell": {"a": 5.426, "c": 4.94}, "sites": [["Li", "2a", 0, 0, 0], ["At", "2b", "1/3", "2/3", 0.0336], ["O", "6c", 0.0535, 0.3354, 0.2418]], "relaxed_in": "r²SCAN", "starting_structure": "a guess, made by putting other elements into another crystal's structure, with its cell estimated from like compounds, by learned potentials and a fit to DFT's volumes"}, "ground_state": {"method": "r²SCAN", "program": "dft", "energy_above_hull_meV_per_atom": 26, "magnetic_order": "none"}, "notes_on_the_results": {"notes": ["The remaining notes are on the crystal's structure and ground state.", "The crystal lies 26 meV per atom above another structure of this formula, one built by analogy with a form of NaIO₃, in space group Pnma."], "on_the_method": {"known_error": "We have no test on bands as narrow as its holes', whose masses depend strongly on the functional, and whose real carriers often hop as small polarons."}}, "run_times": {"this_property": ["r²SCAN single point with band energies, 2 runs (10 atoms, 5×5×5 k-mesh): 7 s (bands at 1 k-point) and 11 s (bands at 60 k-points) on 4 vCPUs.", "r²SCAN single point with band energies, 4 runs (10 atoms, 5×5×5 k-mesh): from 11 s (bands at 242 k-points) to 16 s (bands at 320 k-points) on 16 vCPUs (Intel Xeon), summing to 53 s.", "BoltzTraP2, band interpolation and Boltzmann transport (10 atoms, 4 bands, 543 irreducible k-points): 9 s on 4 vCPUs (AMD EPYC).", "Together these used 16 vCPU-minutes."]}}